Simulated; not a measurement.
{"series": "Wet etching by H₂F₃⁻, with 3 further water molecules: B–OSi(OH)₃, with OH or F on the centre", "what_changes": "the number of F groups on the centre", "about": "These values are gathered from the members' own records, and the series may have further members that aren't given here. A pair of members is compared in the methods that have both. The methods disagree on it if two put it in opposite orders, each by more than any stated margin, and it's otherwise too close to tell if one is within that margin. Signs are counted likewise. A percentage is null where the mean size is within the margin. Agreement between methods doesn't show that they're right.", "quantities": [{"quantity": "the free-energy barrier at 25 °C, in kJ/mol, as the largest rise from the separate reactants, their complex or an intermediate", "methods_and_checks": ["Each cluster is a free molecule, whose name gives the bond that breaks after a dash, or as atoms 1 and 2 of its SMILES, and one step's rate isn't a film's etch rate. The functionals' values are def2-TZVPD single points by PySCF 2.15.1, in SMD water unless another continuum is named, on B3LYP-D4's structures, which a learned potential proposed, and with B3LYP-D4's vibrations. Any CCSD(T) is Psi4 1.11's DLPNO, with MP2's correction to the basis limit and ωB97M-V's solvation. The separate reactants are the cluster alone, and the etchant with its waters, each at 1 mol/L but for water, which is pure. Every method's barrier is along the path whose top is the lowest found by ωB97M-V, though it may start from a minimum beside that path, and every method's highest free energy is on that same path, which needn't be the lowest by the other methods. These calculations missed their check against measurements. ωB97M-V's barriers are 13 kJ/mol (17%) off on average for molecules in water, and order 49 of 53 clearly different pairs rightly, but its differences are about as far off as the measured ones are large. Against films' etch rates it's 27 kJ/mol (30%) off for Si, Ge and their compounds, and 44 (54%) too low for metals' oxides. It orders only 24 of 35 clear pairs of films rightly, and wrongly makes nitride faster than silica in dilute HF, and Ge slower than Si in H₂O₂."], "members": [{"member": "B(OH)₂–OSi(OH)₃", "note": "Associative.", "ωB97M-V": 34.8, "PBE0-D3(BJ)": 37.0, "r²SCAN-D4": 29.7, "LC-ωPBE-D3(BJ)": 42.7, "ωB97M-V in C-PCM": 41.0}, {"member": "B(OH)F–OSi(OH)₃", "note": "Associative. Its record lists a doubt.", "ωB97M-V": 39.5, "PBE0-D3(BJ)": 41.5, "r²SCAN-D4": 40.5, "LC-ωPBE-D3(BJ)": 47.4, "ωB97M-V in C-PCM": 40.8}], "agreement": {"margin": 4.0, "all methods": {"on_each_member's_sign": {"agree": 2, "disagree": 0}, "on_each_pair's_order": {"agree": 0, "disagree": 0, "too_close_to_tell": 1}}, "PBE0-D3(BJ) against ωB97M-V": {"on_each_member's_sign": {"agree": 2, "disagree": 0}, "on_each_pair's_order": {"agree": 1, "disagree": 0}, "mean_difference": 2.1, "mean_absolute_difference_as_percent_of_the_mean_size": 5.7, "mean_absolute_difference_in_changes_between_members_as_percent_of_their_mean_size": 4.3}, "r²SCAN-D4 against ωB97M-V": {"on_each_member's_sign": {"agree": 2, "disagree": 0}, "on_each_pair's_order": {"agree": 1, "disagree": 0}, "mean_difference": -2.05, "mean_absolute_difference_as_percent_of_the_mean_size": 8.2, "mean_absolute_difference_in_changes_between_members_as_percent_of_their_mean_size": 129.8}, "LC-ωPBE-D3(BJ) against ωB97M-V": {"on_each_member's_sign": {"agree": 2, "disagree": 0}, "on_each_pair's_order": {"agree": 1, "disagree": 0}, "mean_difference": 7.9, "mean_absolute_difference_as_percent_of_the_mean_size": 21.3, "mean_absolute_difference_in_changes_between_members_as_percent_of_their_mean_size": 0.0}, "ωB97M-V in C-PCM against ωB97M-V": {"on_each_member's_sign": {"agree": 2, "disagree": 0}, "on_each_pair's_order": {"agree": 0, "disagree": 0, "too_close_to_tell": 1}, "mean_difference": 3.75, "mean_absolute_difference_as_percent_of_the_mean_size": 10.1, "mean_absolute_difference_in_changes_between_members_as_percent_of_their_mean_size": 104.3}}}, {"quantity": "the path's highest free energy above the separate reactants at 25 °C, in kJ/mol", "methods_and_checks": ["Each cluster is a free molecule, whose name gives the bond that breaks after a dash, or as atoms 1 and 2 of its SMILES, and one step's rate isn't a film's etch rate. The functionals' values are def2-TZVPD single points by PySCF 2.15.1, in SMD water unless another continuum is named, on B3LYP-D4's structures, which a learned potential proposed, and with B3LYP-D4's vibrations. Any CCSD(T) is Psi4 1.11's DLPNO, with MP2's correction to the basis limit and ωB97M-V's solvation. The separate reactants are the cluster alone, and the etchant with its waters, each at 1 mol/L but for water, which is pure. Every method's barrier is along the path whose top is the lowest found by ωB97M-V, though it may start from a minimum beside that path, and every method's highest free energy is on that same path, which needn't be the lowest by the other methods. These calculations missed their check against measurements. ωB97M-V's barriers are 13 kJ/mol (17%) off on average for molecules in water, and order 49 of 53 clearly different pairs rightly, but its differences are about as far off as the measured ones are large. Against films' etch rates it's 27 kJ/mol (30%) off for Si, Ge and their compounds, and 44 (54%) too low for metals' oxides. It orders only 24 of 35 clear pairs of films rightly, and wrongly makes nitride faster than silica in dilute HF, and Ge slower than Si in H₂O₂."], "members": [{"member": "B(OH)₂–OSi(OH)₃", "ωB97M-V": 34.8, "PBE0-D3(BJ)": 37.0, "r²SCAN-D4": 23.7, "LC-ωPBE-D3(BJ)": 42.7, "ωB97M-V in C-PCM": 41.0}, {"member": "B(OH)F–OSi(OH)₃", "ωB97M-V": 24.9, "PBE0-D3(BJ)": 26.1, "r²SCAN-D4": 9.5, "LC-ωPBE-D3(BJ)": 31.4, "ωB97M-V in C-PCM": 34.4}], "agreement": {"margin": 4.0, "all methods": {"on_each_member's_sign": {"agree": 2, "disagree": 0}, "on_each_pair's_order": {"agree": 1, "disagree": 0}}, "PBE0-D3(BJ) against ωB97M-V": {"on_each_member's_sign": {"agree": 2, "disagree": 0}, "on_each_pair's_order": {"agree": 1, "disagree": 0}, "mean_difference": 1.7, "mean_absolute_difference_as_percent_of_the_mean_size": 5.7, "mean_absolute_difference_in_changes_between_members_as_percent_of_their_mean_size": 10.1}, "r²SCAN-D4 against ωB97M-V": {"on_each_member's_sign": {"agree": 2, "disagree": 0}, "on_each_pair's_order": {"agree": 1, "disagree": 0}, "mean_difference": -13.2, "mean_absolute_difference_as_percent_of_the_mean_size": 44.4, "mean_absolute_difference_in_changes_between_members_as_percent_of_their_mean_size": 43.4}, "LC-ωPBE-D3(BJ) against ωB97M-V": {"on_each_member's_sign": {"agree": 2, "disagree": 0}, "on_each_pair's_order": {"agree": 1, "disagree": 0}, "mean_difference": 7.2, "mean_absolute_difference_as_percent_of_the_mean_size": 24.1, "mean_absolute_difference_in_changes_between_members_as_percent_of_their_mean_size": 14.1}, "ωB97M-V in C-PCM against ωB97M-V": {"on_each_member's_sign": {"agree": 2, "disagree": 0}, "on_each_pair's_order": {"agree": 1, "disagree": 0}, "mean_difference": 7.85, "mean_absolute_difference_as_percent_of_the_mean_size": 26.3, "mean_absolute_difference_in_changes_between_members_as_percent_of_their_mean_size": 33.3}}}]}